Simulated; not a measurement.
{"formula": "Gd3ScO6", "space_group": "R-3", "property": "band gap", "method": {"name": "HSE06, without phonons or spin–orbit coupling", "program": "dft"}, "notes": ["HSE06's band edges were sought on its k-mesh, at points where the ground state's bands lie at or near their edges, and where its own levels pointed to a narrower gap. So a place that symmetry doesn't fix is usually taken from those bands, and is only rough.", "HSE06 with spin–orbit coupling isn't set up here for magnets.", "Coordinates of k are in the reciprocal axes of the conventional cell.", "The remaining notes are on the crystal's structure and ground state.", "r²SCAN can choose the wrong magnetic order, or give one to a crystal that really has none."], "structure": {"cell": {"a": 9.583, "c": 11.068}, "sites": [["Gd", "18f", 0.0409, 0.267, 0.2056], ["Sc", "3a", 0, 0, 0], ["Sc", "3b", 0, 0, 0.5], ["O", "18f", 0.0276, 0.1845, 0.8814], ["O", "18f", 0.0281, 0.2074, 0.404]], "relaxed_in": "r²SCAN", "starting_structure": "a guess, made by putting other elements into another crystal's structure, and relaxing or resizing it with learned potentials"}, "values": {"band_gap_eV": 5.87, "gap_type": "indirect", "valence_top_at": "near k = (0.26, 0.64, 0.08)", "conduction_bottom_at": "Γ", "least_direct_gap_eV": 5.94, "least_direct_gap_at": "Γ", "band_gap_with_spin_orbit_eV": null}, "ground_state": {"method": "r²SCAN", "program": "dft", "energy_above_hull_meV_per_atom": 0, "band_gap_eV": 4.6, "magnetic_order": "antiferromagnetic"}, "notes_on_the_results": {"on_the_method": {"known_error": "In our tests on crystals other than halides to which it gave 4 to 6 eV, HSE06 missed 14 measured band gaps by 0.4 eV on average, nearly always too narrow, and 28 edges of absorption by as much, either way."}}, "run_times": {"this_property": ["HSE06 single point with band energies (20 atoms, 3×3×3 k-mesh, bands at 3 k-points, spin-polarised): 4.3 min on 16 vCPUs (Intel Xeon)."]}}